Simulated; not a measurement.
{"reaction": "MoOCl3 + CO → MoCl3 + CO2", "what": "Abstraction in the gas: CO takes O from Mo.", "about": "One reaction of two uncharged molecules in the gas. The first is a precursor for atomic layer or chemical vapour deposition, a fragment of one or the product of its earlier exchanges, and the other a co-reactant, etchant, by-product or radical that it may meet. Such reactions run where doses overlap, and are only analogues of those on a surface. The reaction was listed by rule, so the same pair may react faster in another way, and its molecules may never have been made. Each is taken as a monomer, though some, such as BH3 and many of Al's, dimerise. Formulas show which atoms are joined, and no multiple bonds.", "method": {"program": "PySCF 2.15.1, in Gaussian basis sets with density fitting. Elements beyond Kr have scalar-relativistic core potentials, and lighter ones no relativity.", "search": "The learned potential OrbMol-v2 searched each molecule's shapes, conformers and spins. It sought the path from random guesses with the bonds half made, and by drawing the free molecules together, and followed each saddle down on both sides. Isomers of one complex are taken to interconvert freely.", "structures": "The lowest few forms of each molecule and the lowest path's saddles were relaxed in ωB97X-D3(BJ), in def2-TZVP with def2-SVP on C and H. So were that path's intermediates, and the reactants' complex and the deepest one where the potential binds them by over 34 kJ/mol, in one whole spin. That functional also gave the harmonic vibrations (by finite differences), the dipoles, the Mayer bond orders and the Hirshfeld charges, whose free atoms are spherical, spin-restricted Hartree–Fock ones.", "energies": "Single points on those structures in def2-TZVPD, with no counterpoise correction. ωB97M-V is the main method, and each molecule has the spin that is lowest in it. Open shells are unrestricted, and so is a singlet saddle, pair's complex or molecule with a partly filled d shell, where ωB97X-D3(BJ) finds that lower. Those states were tested for stability only in that functional, from which the others start. The d⁰ molecules of Cr, Ru and Os were tested too, unless a doubt says otherwise, but are taken as open shells only where all four functionals prefer that by 8 kJ/mol or more, since exact exchange favours it. Other singlet molecules are restricted and untested. r²SCAN has no exact exchange, and usually puts barriers too low. Spin–orbit coupling is left out, but for the levels of free O, OH and halogen atoms, which are from separate first-order PBE0 runs in our DFT code.", "CCSD(T)": "On restricted Hartree–Fock orbitals with a frozen core, in def2-TZVPP, plus MP2's change on going to def2-QZVPP. It isn't extrapolated to a complete basis. Transition metals' outer s and p shells, and the d shells of Ga to Br and In to I, are correlated in these valence bases with no counterpoise correction, which overbinds their saddles and complexes (by up to 26 kJ/mol, or 39%, in a few tests in MP2).", "thermal_terms": "Ideal gases at 1 bar, of rigid rotors with unscaled harmonic vibrations, each in one conformer. The entropy of modes under about 100 cm⁻¹ is damped by Grimme's formula. All the methods share these terms.", "rates": "Transition-state theory from the free reactants over each saddle, with Eckart's tunnelling. That is in series with their meeting, as hard spheres 5 Å across, and with the products' parting, by detailed balance with such a meeting (or for a single product, with its falling apart at kT/h). They're forward rates, in the limit of high pressure, with any complex in a steady state. An error of 10 kJ/mol changes one eightfold at 300 °C. The shared entropies' error can be tenfold too, and isn't in the spread."}, "known_errors": ["Against measurements on small molecules, ωB97M-V missed three of our five marks. Its reaction enthalpies are off by 7 kJ/mol on average (8%) in 27 cases with no transition metal, which passed, and by 20 (24%) in 14 with one, which missed. Its 16 rates of abstraction are off threefold on average, which passed. Its 12 other rates are off twentyfold, and their changes between like cases by 106%, which missed. The worst are its only two of transition metals: Ti(NMe2)4 with NH3 is ten million times too slow, for no known reason, and Fe(CO)4 with H2, which changes spin, 20,000 times too fast. Its 20 activation energies are off by 7 kJ/mol (42%), which missed. In that order CCSD(T), which lacks that Ti case, is off by 6%, 16%, elevenfold, eightfold and 21%. Four more cases have no calculated rate. Nearly all the rates are of silanes and germanes, and none is of Mo, W, Ru, Rh or Ir, nor of an exchange between centres, a silylation, an addition to an oxo or a transfer of O.", "In 47 random cases with a rate, most of them small, a separate search from other random starts gave one over ten times higher in 1 (2%), by 300,000 times, and over ten times lower in 2.", "DFT refines only the potential's lowest saddle for a stage, unless that fails. "], "molecules": {"MoOCl3": {"spin": "doublet", "reacting_bonds": ["Mo–O 1.64 Å, order 2.10"], "charges_e": ["Mo +0.76"], "dipole_D": 0.93, "symmetry_number": 1}, "CO": {"spin": "singlet", "dipole_D": 0.09, "symmetry_number": 1}, "MoCl3": {"spin": "quartet", "charges_e": ["Mo +0.56"], "dipole_D": 0.0, "symmetry_number": 6}, "CO2": {"spin": "singlet", "reacting_bonds": ["C–O 1.16 Å, order 2.11"], "charges_e": ["C +0.35"], "dipole_D": 0.0, "symmetry_number": 2}}, "reaction_enthalpy_at_298_K_kJ_mol": {"ωB97M-V": 28.6, "PW6B95-D3(BJ)": 26.3, "PBE0-D3(BJ)": 8.1, "r²SCAN-D4": 38.2, "CCSD(T)": 67.2, "range": "59.1 kJ/mol, 175% of their mean size", "signs": "agree"}, "of_which_zero_point_kJ_mol": 8.1, "reaction_entropy_at_298_K_J_mol_K": -13.7, "ωB97M-V_reaction_free_energy_at_1_bar_kJ_mol": {"100 °C": 33.8, "200 °C": 35.4, "300 °C": 37.1, "400 °C": 38.9}, "paths": [{"whole_spin": "doublet", "tries": 240, "path": "The lowest found. A lower one may exist.", "stages": [{"saddle_between": "the reactants' complex and the products' complex, by descents in DFT", "imaginary_mode_cm-1": "674i", "enthalpy_over_the_free_reactants_at_298_K_kJ_mol": {"ωB97M-V": 145.5, "PW6B95-D3(BJ)": 123.2, "PBE0-D3(BJ)": 105.2, "r²SCAN-D4": 93.7, "CCSD(T)": 150.8, "range": "57.1 kJ/mol, 46% of their mean size", "signs": "agree"}, "of_which_zero_point_kJ_mol": 6.2, "entropy_at_298_K_J_mol_K": -166.3, "parting": ["Mo–O 1.80 Å, order 1.32"], "forming": ["C–O 1.60 Å, order 0.50"], "other_bonds_between_the_two": ["Mo–C 2.02 Å, order 0.74"], "charge_on_the_first_reactants_atoms_e": 0.08, "spin_on_them": 0.98, "structure_Å": "Mo 0.00 0.00 0.00; Cl -0.35 1.37 1.79; Cl 1.67 -1.29 0.69; Cl -1.91 -1.12 -0.10; O 0.31 1.42 -1.07; C 0.44 0.10 -1.97; O 0.69 0.14 -3.11"}], "lowest_complexes_found": [{"what": "the reactants' complex", "enthalpy_over_the_free_reactants_at_298_K_kJ_mol": {"ωB97M-V": -43.7, "PW6B95-D3(BJ)": -45.3, "PBE0-D3(BJ)": -52.4, "r²SCAN-D4": -54.0, "range": "10.3 kJ/mol, 21% of their mean size", "signs": "agree"}, "entropy_at_298_K_J_mol_K": -152.6, "parting": ["Mo–O 1.64 Å, order 2.14"], "forming": ["C–O 2.85 Å, order 0.00"], "other_bonds_between_the_two": ["Mo–C 2.32 Å, order 0.33"], "charge_on_the_first_reactants_atoms_e": -0.19, "spin_on_them": 0.99}]}, {"whole_spin": "quartet", "tries": 336, "path": "The lowest found. A lower one may exist.", "stages": [{"saddle_between": "the reactants' complex and the products' complex, by descents in DFT", "imaginary_mode_cm-1": "362i", "enthalpy_over_the_free_reactants_at_298_K_kJ_mol": {"ωB97M-V": 246.8, "PW6B95-D3(BJ)": 234.7, "PBE0-D3(BJ)": 223.0, "r²SCAN-D4": 223.3, "CCSD(T)": 274.5, "range": "51.5 kJ/mol, 21% of their mean size", "signs": "agree"}, "of_which_zero_point_kJ_mol": 2.3, "entropy_at_298_K_J_mol_K": -147.3, "parting": ["Mo–O 1.90 Å, order 0.95"], "forming": ["C–O 1.90 Å, order 0.30"], "other_bonds_between_the_two": ["Mo–C 2.28 Å, order 0.31"], "charge_on_the_first_reactants_atoms_e": -0.19, "spin_on_them": 2.73, "structure_Å": "Mo 0.00 0.00 0.00; Cl 0.58 -0.40 2.13; Cl 0.15 -2.03 -0.96; Cl -2.17 0.54 -0.26; O 1.25 0.95 -1.06; C 0.57 2.20 0.20; O 0.88 3.28 0.27"}]}], "rates": {"whole_spin": "doublet", "°C": [100, 200, 300, 400], "log10_rate_constant_cm3_per_molecule_and_s": {"ωB97M-V": [-35.3, -30.9, -28.0, -25.9], "PW6B95-D3(BJ)": [-32.2, -28.4, -25.9, -24.2], "PBE0-D3(BJ)": [-29.7, -26.5, -24.3, -22.8], "r²SCAN-D4": [-28.1, -25.2, -23.3, -21.9], "CCSD(T)": [-36.1, -31.5, -28.5, -26.3], "range": [8.0, 6.3, 5.2, 4.4]}, "ωB97M-V_log10_chance_per_collision": [-26.0, -21.6, -18.7, -16.7], "ωB97M-V_limited_at_300_°C_by": "a saddle", "ωB97M-V_tunnelling_factor_at_the_highest_saddle": [1.4, 1.2, 1.1, 1.1]}, "doubts": ["Some of these results are doubtful; see the notes after them."], "notes_on_the_results": {"doubts": ["The rate is the doublet path's, which the products in their lowest spins can reach only by a change of spin. That crossing wasn't calculated, and can make it far slower, unless they can first form in that spin at little cost."]}, "run_times": ["search over shapes, conformers and spins, with the learned potential OrbMol-v2, 4 runs (2 to 5 atoms): 13 to 16 s each on 4 vCPUs (AMD EPYC).", "ωB97X-D3(BJ) relaxations and vibrations, and single points in four functionals, in PySCF, 2 runs (4 to 5 atoms): 840 to 859 s each on 16 vCPUs (AMD EPYC).", "ωB97X-D3(BJ) relaxations and vibrations, and single points in four functionals, in PySCF, 2 runs (2 to 3 atoms): 20 to 24 s each on 4 vCPUs (AMD EPYC).", "search for a reaction's path, with the learned potential OrbMol-v2, 4 runs (7 atoms): 167 to 291 s each on 16 vCPUs (AMD EPYC).", "ωB97X-D3(BJ) saddle search and vibrations, and single points in four functionals, in PySCF, 2 runs (7 atoms): 1,077 to 2,455 s each on 8 vCPUs (AMD EPYC, Intel Xeon).", "ωB97X-D3(BJ) relaxation of a complex, its vibrations, and single points in four functionals, in PySCF (7 atoms): 686 s on 8 vCPUs (Intel Xeon).", "CCSD(T) in a triple-zeta basis, and MP2 in that and a quadruple-zeta one, in PySCF, 3 runs (5 to 7 atoms): 1,049 to 7,227 s each on 16 vCPUs (AMD EPYC).", "CCSD(T) in a triple-zeta basis, and MP2 in that and a quadruple-zeta one, in PySCF, 2 runs (2 to 3 atoms): 6 to 12 s each on 4 vCPUs (AMD EPYC).", "CCSD(T) in a triple-zeta basis, and MP2 in that and a quadruple-zeta one, in PySCF (4 atoms): 659 s on 8 vCPUs (AMD EPYC)."]}